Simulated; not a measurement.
{"property": "nucleation of a metal on a surface: a small cluster, flat against heaped", "metal": "Ru", "atoms": 2, "substrate": "bare AlN(10-10)", "series": ["Ru clusters on bare AlN(10-10), by the number of atoms", "Clusters of 2 atoms on bare AlN(10-10), by the metal", "Clusters of 2 Ru atoms, by the substrate"], "slab": "The slab was cut from the bulk crystal, with 4 bilayers and a bare, relaxed back. The lowest 2 are held. Its cell has 96 atoms.", "method": "Plane-wave PAW DFT, with a dipole correction, a 2×2 k-mesh and 0.03 eV of Gaussian smearing, from which the energies are extrapolated to none. r²SCAN+rVV10 (cutoff 510 eV) chose the structures. PBEsol (510 eV) and rev-vdW-DF2 (510 eV) relaxed those again wherever they give a value, with no wider search. All are on r²SCAN+rVV10's lattice. HSE06+D3(BJ) (510 eV) gives single points on r²SCAN+rVV10's structures. In the DFT code each final energy had a search for lower electronic states with collinear spins, which doesn't try every magnetic order. There is no spin–orbit, zero-point or thermal term, and no vibrations were calculated. The free atom is in each method's lowest state, which needn't be the real atom's.", "search": "The learned potentials PET-MAD-S v1.6.0 and PET-OMat-S v1.0.0 (with D3) and a third one relaxed 350 random, grown and altered starts, and any that split or came within 4.3 Å of its periodic image was dropped. r²SCAN+rVV10 at 450 eV on a 1×1 k-mesh shifted off Γ began to relax 15 of their low structures, and went on with 6, of which 1 had the full settings. A potential also chose some of the relaxations' steps, but every structure here ends on DFT's own forces (at most 0.06 eV/Å, or 0.08 in the other relaxed methods).", "definitions": "A cluster is heaped if an atom sits on top of others, or stands over 1.2 Å above one and clearly further from the slab, so an upright one counts. Any other is called flat, and can be tilted, puckered or even three-dimensional. Either may be a saddle. One under which a bond of the slab has parted counts apart, as reacted. Reactions, alloying and defects weren't searched for. But for their difference, the energies are of the lower of flat and heaped, and a positive binding is a gain.", "known_errors": "This method missed our own marks against measurements. In r²SCAN+rVV10, dimers' binding on metals had a median error of 47% (0.09 eV; always guessing the measured median gives 34%), too strong in 6 of 14, with the right sign in 10 of 11 changes over 0.1 eV. Lone atoms' binding, nearly all on metals, had a median error of 26% (0.53 eV; always guessing the measured median gives 15%), too strong in 21 of 26, with the right sign in 48 of 62 changes over 0.1 eV. Whether the flat cluster of six is the lower gave the observed wetting in 50 of 59 pairs, and wrongly said 'wets' in 9 and 'does not wet' in 0, while guessing that metals alone are wetted gets 50. No nitride, silica or passivated face was among these. A search of twice the effort from another seed, on 25 random pairs of this sort, ended over 0.1 eV lower for 8 of 129 structures and as much higher for 1 (by at most 1.2 eV, or 11% of that one's binding against free atoms). It found 6 forms that the first hadn't, and missed 3. With a denser mesh (and a metal one layer thicker) or a wider sheet, the binding per atom of 12 clusters of four against free atoms moved by at most 0.09 eV (2%). Heaped less flat moved by at most 0.11 eV (10% of its mean size), but for one case whose new search missed the lowest heap, by 2.0 eV.", "energies_eV": {"binding per atom, against lone adatoms": {"r²SCAN+rVV10": 0.99, "PBEsol": 0.89, "rev-vdW-DF2": 0.93, "HSE06+D3(BJ)": 0.77}, "binding of the last atom, against a lone adatom": {"r²SCAN+rVV10": 1.98, "PBEsol": 1.78, "rev-vdW-DF2": 1.86, "HSE06+D3(BJ)": 1.54}, "energy per atom over the bulk metal": {"r²SCAN+rVV10": 2.65, "PBEsol": 2.88, "rev-vdW-DF2": 2.66}, "binding per atom, against free atoms": {"r²SCAN+rVV10": 4.02, "PBEsol": 4.89, "rev-vdW-DF2": 4.49, "HSE06+D3(BJ)": 3.73}}, "agreement_on_the_sign": {"binding per atom, against lone adatoms": "all 4 methods agree"}, "forms_not_found": {"heaped": "Of the heaped structures that r²SCAN+rVV10 followed, 6 became flat."}, "structures_in_r²SCAN+rVV10": {"surface_cell_ang": [[10.56, 0.0], [-4.69, 8.77]], "flat": {"shape": "a line", "raised_atoms": 0, "distances_between_neighbours_ang": [2.27], "each_atom's_nearest_in_the_slab_ang": ["N 2.00", "N 2.00"], "heights_over_the_clean_slab's_highest_atom_but_H_ang": [1.65, 1.65], "largest_move_of_a_slab_atom_but_H_ang": 0.29, "bader_charge_e": -0.44, "atoms'_Hirshfeld_moments_muB": [1.0, 1.0], "moment_of_the_cell_muB": 2.0, "highest_filled_and_lowest_empty_level_on_the_mesh_from_the_vacuum_eV": [-4.16, -3.44], "binding_within_the_cluster_lifted_off_and_frozen_eV": 2.81, "binding_of_that_frozen_cluster_to_the_slab_eV": 5.23, "distance_to_its_periodic_image_ang": 8.6, "atoms_from_its_middle_ang": ["Ru 1.00 0.53 0.00", "Ru -1.00 -0.53 0.00"], "nearest_slab_atoms_ang": ["N -0.81 -1.73 -1.60", "N 1.89 -0.29 -1.60", "Al -2.26 1.05 -1.59", "Al 0.39 2.46 -1.59", "Al 0.22 -0.40 -2.52", "N -0.66 1.23 -2.61", "Al 3.01 1.03 -2.44", "Al -2.53 -1.93 -2.44"]}}, "states_in_HSE06+D3(BJ)": {"flat": {"moment_of_the_cell_muB": 2.0, "highest_filled_and_lowest_empty_level_on_the_mesh_from_the_vacuum_eV": [-4.71, -2.94]}, "clean slab": {"band_edges_from_the_vacuum_on_a_2x2_mesh_through_Gamma_eV": [-6.3, -2.43]}}, "lone_adatom": {"binding_against_the_free_atom_eV": {"r²SCAN+rVV10": 3.03, "PBEsol": 4.0, "rev-vdW-DF2": 3.57, "HSE06+D3(BJ)": 2.96}, "in_r²SCAN+rVV10": {"each_atom's_nearest_in_the_slab_ang": ["N 2.19, N 2.20"], "heights_over_the_clean_slab's_highest_atom_but_H_ang": [1.55], "largest_move_of_a_slab_atom_but_H_ang": 0.22, "bader_charge_e": -0.2, "atoms'_Hirshfeld_moments_muB": [2.1], "moment_of_the_cell_muB": 2.0, "highest_filled_and_lowest_empty_level_on_the_mesh_from_the_vacuum_eV": [-4.26, -3.18]}}, "free_atom's_unpaired_electrons": {"r²SCAN+rVV10": 4.0, "PBEsol": 4.0, "rev-vdW-DF2": 4.0, "HSE06+D3(BJ)": 4.0}, "bulk_metal_cohesive_energy_eV": {"r²SCAN+rVV10": 6.67, "PBEsol": 7.77, "rev-vdW-DF2": 7.16}, "clean_slab_in_r²SCAN+rVV10": {"band_edges_from_the_vacuum_on_a_2x2_mesh_through_Gamma_eV": [-5.83, -2.68]}, "run_times": ["relaxations with a learned potential, and not DFT, 5 runs (97 to 98 atoms): 1 to 11 s each on one shared H100.", "search for a cluster's structures on the learned potential PET-MAD-S v1.6.0, 2 runs (97 to 98 atoms): 141 to 380 s each on 8 vCPUs (AMD EPYC, Intel Xeon).", "search for a cluster's structures on the learned potential PET-OMat-S v1.0.0, 2 runs (97 to 98 atoms): 234 to 309 s each on 8 vCPUs (AMD EPYC).", "r²SCAN+rVV10 points of a first look at a cluster, in the DFT code, 10 runs (97 to 98 atoms): 115 to 361 s each on 8 vCPUs (AMD EPYC).", "r²SCAN+rVV10 points of a first look at a cluster (first steps chosen on PET-MAD-S v1.6.0, corrected to them), in the DFT code, 7 runs (97 to 98 atoms): 125 to 256 s each on 8 vCPUs (AMD EPYC).", "r²SCAN+rVV10 points of a first look at a cluster (first steps chosen on PET-OMat-S v1.0.0, corrected to them), in the DFT code, 6 runs (97 to 98 atoms): 82 to 355 s each on 8 vCPUs (AMD EPYC).", "r²SCAN+rVV10 points that relax a cluster, in the DFT code (98 atoms): 48 s on 8 vCPUs (AMD EPYC).", "r²SCAN+rVV10 points that relax a cluster (first steps chosen on PET-MAD-S v1.6.0, corrected to them), in the DFT code, 3 runs (98 atoms): 292 to 940 s each on 8 vCPUs (AMD EPYC).", "r²SCAN+rVV10 points that relax a cluster, with the search for lower states, in the DFT code (98 atoms): 567 s on 16 vCPUs (AMD EPYC).", "r²SCAN+rVV10 points that relax a cluster (first steps chosen on PET-OMat-S v1.0.0, corrected to them), in the DFT code, 4 runs (97 to 98 atoms): 58 to 4,593 s each on 8 vCPUs (AMD EPYC, Intel Xeon).", "PBEsol points that relax a cluster, with the search for lower states, in the DFT code (98 atoms): 191 s on 16 vCPUs (AMD EPYC).", "rev-vdW-DF2 points that relax a cluster, with the search for lower states, in the DFT code (98 atoms): 146 s on 16 vCPUs (AMD EPYC).", "HSE06+D3(BJ) single point of a cluster on its slab, with the search for lower states, in the DFT code, 2 runs (97 to 98 atoms): 48 to 71 s each on one H200.", "r²SCAN+rVV10 single points of a cluster lifted off its slab, with the search for lower states, in the DFT code (2 atoms): 189 s on 8 vCPUs (AMD EPYC).", "r²SCAN+rVV10 relaxation of a clean slab (96 atoms): 105 s on 16 vCPUs (AMD EPYC).", "test of whether clusters break a slab's bonds, on the learned potential PET-MAD-S v1.6.0 (100 atoms): 166 s on 4 vCPUs (AMD EPYC).", "test of whether clusters break a slab's bonds, on the learned potential PET-OMat-S v1.0.0 (100 atoms): 103 s on 4 vCPUs (AMD EPYC).", "drawing of a cluster's random starts, 14 runs (97 to 102 atoms): 1 to 2 s each on 4 vCPUs (AMD EPYC).", "r²SCAN+rVV10 points that relax a cluster, with the search for lower states (first steps chosen on PET-OMat-S v1.0.0, corrected to them), in the DFT code (97 atoms): 195 s on 16 vCPUs (AMD EPYC).", "PBEsol relaxation of a clean slab, 2 runs (96 atoms): 12 to 35 s each on 16 vCPUs (AMD EPYC).", "PBEsol points that relax a cluster, with the search for lower states (first steps chosen on PET-OMat-S v1.0.0, corrected to them), in the DFT code (97 atoms): 668 s on 16 vCPUs (AMD EPYC).", "rev-vdW-DF2 relaxation of a clean slab, 2 runs (96 atoms): 19 to 56 s each on 16 vCPUs (AMD EPYC).", "rev-vdW-DF2 points that relax a cluster, with the search for lower states (first steps chosen on PET-OMat-S v1.0.0, corrected to them), in the DFT code (97 atoms): 518 s on 16 vCPUs (AMD EPYC).", "r²SCAN+rVV10 single point of a clean slab, with the search for lower states, in the DFT code (96 atoms): 53 s on 16 vCPUs (AMD EPYC).", "r²SCAN+rVV10 states of a free atom in the DFT code (1 atoms): 43 s on 8 vCPUs (AMD EPYC).", "r²SCAN+rVV10 relaxation of a bulk metal in the DFT code (2 atoms): 17 s on 8 vCPUs (AMD EPYC).", "r²SCAN+rVV10 single point of a clean slab, for its band edges, in the DFT code (96 atoms): 10 s on one H200.", "PBEsol single point of a clean slab, with the search for lower states, in the DFT code (96 atoms): 61 s on 16 vCPUs (AMD EPYC).", "PBEsol states of a free atom in the DFT code (1 atoms): 14 s on 8 vCPUs (AMD EPYC).", "PBEsol relaxation of a bulk metal in the DFT code (2 atoms): 10 s on 8 vCPUs (AMD EPYC).", "rev-vdW-DF2 single point of a clean slab, with the search for lower states, in the DFT code (96 atoms): 62 s on 16 vCPUs (AMD EPYC).", "rev-vdW-DF2 states of a free atom in the DFT code (1 atoms): 30 s on 8 vCPUs (AMD EPYC).", "rev-vdW-DF2 relaxation of a bulk metal in the DFT code (2 atoms): 11 s on 8 vCPUs (AMD EPYC).", "HSE06+D3(BJ) single point of a clean slab, with the search for lower states, in the DFT code (96 atoms): 27 s on one H200.", "HSE06+D3(BJ) states of a free atom in the DFT code (1 atoms): 48 s on 8 vCPUs (AMD EPYC).", "HSE06+D3(BJ) single point of a clean slab, for its band edges, in the DFT code (96 atoms): 9 s on one H100."]}